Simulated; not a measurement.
{"series": "Guests on sites of As at the coherent twin boundary on (1 1 1) in zinc-blende GaAs", "what_changes": "the guest", "about": "These values are gathered from the members' own records, and the series may have further members that aren't given here. A pair of members is compared in the methods that have both. The methods disagree on it if two put it in opposite orders, each by more than any stated margin, and it's otherwise too close to tell if one is within that margin. Signs are counted likewise. A percentage is null where the mean size is within the margin. Agreement between methods doesn't show that they're right.", "quantities": [{"quantity": "the segregation energy on the site nearest the fault's middle, in eV", "methods_and_checks": [{"for": ["a vacancy of As, at a charge of +1", "O on a site of As, at a charge of +1", "S on a site of As, at a charge of +1", "Se on a site of As, at a charge of +1", "Te on a site of As, at a charge of +1"], "about": "Each energy is against a site far from the fault, and is negative where the fault binds the guest. The fault is polar: in r²SCAN an electron's potential energy steps by +0.001 eV across it, as the height rises towards the cation face. So a positive guest lies 0.001 eV higher anywhere below the fault, until free carriers screen the step. Its energies are shifted to count from the crystal on the other side, with the repeated cell's own field taken out. Every method takes r²SCAN's step, so they agree more than they otherwise would. r²SCAN relaxed a member in VASP 6.6.1, with plane waves and PAW, and any other functional is a single point on that structure, scaled to its own volume but for HSE06, which had one k-point and adds r²SCAN's change from that to its mesh. No segregation energy has been checked against a measurement. Any checks and tests that are quoted were made in another program, our DFT code, on like cells. On 33 cases in semiconductors, the two programs' segregation energies differed on average by 0.005 eV (2%) in r²SCAN and 0.004 (2%) in HSE06, and at most by 0.04 of 1.5 eV."}, {"for": ["C on a site of As, at a charge of −1", "Si on a site of As, at a charge of −1", "Ge on a site of As, at a charge of −1", "Sn on a site of As, at a charge of −1"], "about": "Each energy is against a site far from the fault, and is negative where the fault binds the guest. The fault is polar: in r²SCAN an electron's potential energy steps by +0.001 eV across it, as the height rises towards the cation face. So a negative guest lies 0.001 eV higher anywhere above the fault, until free carriers screen the step. Its energies are shifted to count from the crystal on the other side, with the repeated cell's own field taken out. Every method takes r²SCAN's step, so they agree more than they otherwise would. r²SCAN relaxed a member in VASP 6.6.1, with plane waves and PAW, and any other functional is a single point on that structure, scaled to its own volume but for HSE06, which had one k-point and adds r²SCAN's change from that to its mesh. No segregation energy has been checked against a measurement. Any checks and tests that are quoted were made in another program, our DFT code, on like cells. On 33 cases in semiconductors, the two programs' segregation energies differed on average by 0.005 eV (2%) in r²SCAN and 0.004 (2%) in HSE06, and at most by 0.04 of 1.5 eV."}, {"for": ["N on a site of As, neutral", "P on a site of As, neutral", "Sb on a site of As, neutral", "Bi on a site of As, neutral"], "about": "Each energy is against a site far from the fault, and is negative where the fault binds the guest. r²SCAN relaxed a member in VASP 6.6.1, with plane waves and PAW, and any other functional is a single point on that structure, scaled to its own volume but for HSE06, which had one k-point and adds r²SCAN's change from that to its mesh. No segregation energy has been checked against a measurement. Any checks and tests that are quoted were made in another program, our DFT code, on like cells. On 33 cases in semiconductors, the two programs' segregation energies differed on average by 0.005 eV (2%) in r²SCAN and 0.004 (2%) in HSE06, and at most by 0.04 of 1.5 eV."}], "members": [{"member": "a vacancy of As, at a charge of +1", "r2SCAN": -0.042, "HSE06": -0.039, "PBEsol": -0.047}, {"member": "C on a site of As, at a charge of −1", "r2SCAN": 0.047, "HSE06": 0.038, "PBEsol": 0.039}, {"member": "N on a site of As, neutral", "r2SCAN": 0.015, "HSE06": 0.005, "PBEsol": 0.004}, {"member": "O on a site of As, at a charge of +1", "r2SCAN": -0.051, "HSE06": -0.056, "PBEsol": -0.057}, {"member": "Si on a site of As, at a charge of −1", "r2SCAN": 0.02, "HSE06": 0.018, "PBEsol": 0.02}, {"member": "P on a site of As, neutral", "r2SCAN": 0.008, "HSE06": 0.006, "PBEsol": 0.006}, {"member": "S on a site of As, at a charge of +1", "r2SCAN": -0.02, "HSE06": -0.018, "PBEsol": -0.022}, {"member": "Ge on a site of As, at a charge of −1", "r2SCAN": 0.015, "HSE06": 0.012, "PBEsol": 0.015}, {"member": "Se on a site of As, at a charge of +1", "r2SCAN": -0.025, "HSE06": -0.022, "PBEsol": -0.026}, {"member": "Sn on a site of As, at a charge of −1", "r2SCAN": -0.013, "HSE06": -0.012, "PBEsol": -0.008}, {"member": "Sb on a site of As, neutral", "r2SCAN": -0.019, "HSE06": -0.016, "PBEsol": -0.015}, {"member": "Te on a site of As, at a charge of +1", "r2SCAN": -0.036, "HSE06": -0.03, "PBEsol": -0.033}, {"member": "Bi on a site of As, neutral", "r2SCAN": -0.03, "HSE06": -0.026, "PBEsol": -0.025}], "agreement": {"margin": 0.01, "all methods": {"on_each_member's_sign": {"agree": 10, "disagree": 0, "too_close_to_tell": 3}, "on_each_pair's_order": {"agree": 60, "disagree": 0, "too_close_to_tell": 18}}, "HSE06 against r2SCAN": {"on_each_member's_sign": {"agree": 11, "disagree": 0, "too_close_to_tell": 2}, "on_each_pair's_order": {"agree": 60, "disagree": 0, "too_close_to_tell": 18}, "mean_difference": -0.000692, "mean_absolute_difference_as_percent_of_the_mean_size": 15.5, "mean_absolute_difference_in_changes_between_members_as_percent_of_their_mean_size": 17.2}, "PBEsol against r2SCAN": {"on_each_member's_sign": {"agree": 10, "disagree": 0, "too_close_to_tell": 3}, "on_each_pair's_order": {"agree": 61, "disagree": 0, "too_close_to_tell": 17}, "mean_difference": -0.00138, "mean_absolute_difference_as_percent_of_the_mean_size": 15.2, "mean_absolute_difference_in_changes_between_members_as_percent_of_their_mean_size": 17.6}}}, {"quantity": "the segregation energy on the next site, 2.1 Å from the fault's middle, in eV", "methods_and_checks": [{"for": ["a vacancy of As, at a charge of +1", "O on a site of As, at a charge of +1", "S on a site of As, at a charge of +1", "Se on a site of As, at a charge of +1", "Te on a site of As, at a charge of +1"], "about": "Each energy is against a site far from the fault, and is negative where the fault binds the guest. The fault is polar: in r²SCAN an electron's potential energy steps by +0.001 eV across it, as the height rises towards the cation face. So a positive guest lies 0.001 eV higher anywhere below the fault, until free carriers screen the step. Its energies are shifted to count from the crystal on the other side, with the repeated cell's own field taken out. Every method takes r²SCAN's step, so they agree more than they otherwise would. r²SCAN relaxed a member in VASP 6.6.1, with plane waves and PAW, and any other functional is a single point on that structure, scaled to its own volume but for HSE06, which had one k-point and adds r²SCAN's change from that to its mesh. No segregation energy has been checked against a measurement. Any checks and tests that are quoted were made in another program, our DFT code, on like cells. On 33 cases in semiconductors, the two programs' segregation energies differed on average by 0.005 eV (2%) in r²SCAN and 0.004 (2%) in HSE06, and at most by 0.04 of 1.5 eV."}, {"for": ["C on a site of As, at a charge of −1", "Si on a site of As, at a charge of −1", "Ge on a site of As, at a charge of −1", "Sn on a site of As, at a charge of −1"], "about": "Each energy is against a site far from the fault, and is negative where the fault binds the guest. The fault is polar: in r²SCAN an electron's potential energy steps by +0.001 eV across it, as the height rises towards the cation face. So a negative guest lies 0.001 eV higher anywhere above the fault, until free carriers screen the step. Its energies are shifted to count from the crystal on the other side, with the repeated cell's own field taken out. Every method takes r²SCAN's step, so they agree more than they otherwise would. r²SCAN relaxed a member in VASP 6.6.1, with plane waves and PAW, and any other functional is a single point on that structure, scaled to its own volume but for HSE06, which had one k-point and adds r²SCAN's change from that to its mesh. No segregation energy has been checked against a measurement. Any checks and tests that are quoted were made in another program, our DFT code, on like cells. On 33 cases in semiconductors, the two programs' segregation energies differed on average by 0.005 eV (2%) in r²SCAN and 0.004 (2%) in HSE06, and at most by 0.04 of 1.5 eV."}, {"for": ["N on a site of As, neutral", "P on a site of As, neutral", "Sb on a site of As, neutral", "Bi on a site of As, neutral"], "about": "Each energy is against a site far from the fault, and is negative where the fault binds the guest. r²SCAN relaxed a member in VASP 6.6.1, with plane waves and PAW, and any other functional is a single point on that structure, scaled to its own volume but for HSE06, which had one k-point and adds r²SCAN's change from that to its mesh. No segregation energy has been checked against a measurement. Any checks and tests that are quoted were made in another program, our DFT code, on like cells. On 33 cases in semiconductors, the two programs' segregation energies differed on average by 0.005 eV (2%) in r²SCAN and 0.004 (2%) in HSE06, and at most by 0.04 of 1.5 eV."}], "members": [{"member": "a vacancy of As, at a charge of +1", "r2SCAN": -0.05, "HSE06": -0.045, "PBEsol": -0.052}, {"member": "C on a site of As, at a charge of −1", "r2SCAN": 0.017, "HSE06": 0.015, "PBEsol": 0.017}, {"member": "N on a site of As, neutral", "r2SCAN": 0.01, "HSE06": 0.009, "PBEsol": 0.009}, {"member": "O on a site of As, at a charge of +1", "r2SCAN": 0.009, "HSE06": 0.011, "PBEsol": 0.008}, {"member": "Si on a site of As, at a charge of −1", "r2SCAN": 0.007, "HSE06": 0.005, "PBEsol": 0.008}, {"member": "P on a site of As, neutral", "r2SCAN": 0.0, "HSE06": 0.0, "PBEsol": -0.001}, {"member": "S on a site of As, at a charge of +1", "r2SCAN": -0.005, "HSE06": -0.002, "PBEsol": -0.006}, {"member": "Ge on a site of As, at a charge of −1", "r2SCAN": 0.009, "HSE06": 0.006, "PBEsol": 0.01}, {"member": "Se on a site of As, at a charge of +1", "r2SCAN": -0.006, "HSE06": -0.004, "PBEsol": -0.007}, {"member": "Sn on a site of As, at a charge of −1", "r2SCAN": -0.001, "HSE06": -0.002, "PBEsol": 0.001}, {"member": "Sb on a site of As, neutral", "r2SCAN": -0.009, "HSE06": -0.008, "PBEsol": -0.009}, {"member": "Te on a site of As, at a charge of +1", "r2SCAN": -0.015, "HSE06": -0.012, "PBEsol": -0.016}, {"member": "Bi on a site of As, neutral", "r2SCAN": -0.006, "HSE06": -0.006, "PBEsol": -0.006}], "agreement": {"margin": 0.01, "all methods": {"on_each_member's_sign": {"agree": 3, "disagree": 0, "too_close_to_tell": 10}, "on_each_pair's_order": {"agree": 36, "disagree": 0, "too_close_to_tell": 42}}, "HSE06 against r2SCAN": {"on_each_member's_sign": {"agree": 3, "disagree": 0, "too_close_to_tell": 10}, "on_each_pair's_order": {"agree": 37, "disagree": 0, "too_close_to_tell": 41}, "mean_difference": 0.000538, "mean_absolute_difference_as_percent_of_the_mean_size": 17.4, "mean_absolute_difference_in_changes_between_members_as_percent_of_their_mean_size": 16.1}, "PBEsol against r2SCAN": {"on_each_member's_sign": {"agree": 3, "disagree": 0, "too_close_to_tell": 10}, "on_each_pair's_order": {"agree": 41, "disagree": 0, "too_close_to_tell": 37}, "mean_difference": -0.000308, "mean_absolute_difference_as_percent_of_the_mean_size": 8.3, "mean_absolute_difference_in_changes_between_members_as_percent_of_their_mean_size": 7.1}}}]}